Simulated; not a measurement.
{"formula": "Y3Ir2Si2", "space_group": "Cmcm", "property": "plasma frequency and Fermi velocity", "method": {"name": "r²SCAN", "program": "The DFT code and BoltzTraP2 26.3.1", "known_error": "In our tests on 28 metals, its plasma frequencies missed the measured ones by 13% in the median and were mostly too high, most of all in the magnets Fe and FeSn, at 1.7 and 2.6 times the measured."}, "notes": ["BoltzTraP2 interpolated the bands from 147 irreducible k-points. The sums over the Fermi surface are at 300 K, without spin–orbit coupling. The plasma frequency is Drude's, unscreened. All electrons are taken to have one mean free path λ, which isn't calculated. Correlations that make electrons heavier are left out."], "caution": "The crystal's structure or ground state is in some doubt; see the notes after the results.", "structure": {"cell": {"a": 4.064, "b": 10.384, "c": 13.24}, "sites": [["Y", "4c", 0, 0.0159, 0.25], ["Y", "8f", 0, 0.2757, 0.6045], ["Ir", "4a", 0, 0, 0], ["Ir", "4c", 0, 0.3131, 0.25], ["Si", "8f", 0, 0.4366, 0.0889]], "relaxed_in": "r²SCAN", "starting_structure": "a guess, made by putting other elements into another crystal's structure, and relaxing or resizing it with learned potentials"}, "values": {"plasma_frequency_eV": 2.81, "rms_fermi_velocity_1e5_m_per_s": 3.61, "resistivity_times_mean_free_path_1e-16_ohm_m2": 24.5, "lowest_plasma_frequency_eV": 1.73, "highest_plasma_frequency_eV": 3.57, "resistivity_times_mean_free_path_along_best_axis_1e-16_ohm_m2": 13.8, "resistivity_times_mean_free_path_along_worst_axis_1e-16_ohm_m2": 60.7}, "ground_state": {"method": "r²SCAN", "program": "dft", "energy_above_hull_meV_per_atom": 0, "magnetic_order": "none"}, "notes_on_the_results": {"notes": ["The plasma frequency is 3.57 eV along a, 2.83 along c and 1.73 along b, with a root mean square of 2.81. On their own k-mesh, these sums have 0.46 states per eV and atom at the Fermi level.", "The resistivity times λ is 13.8 × 10⁻¹⁶ Ω m² along a, 30.0 along c and 60.7 along b, with a harmonic mean of 24.5.", "The remaining notes are on the crystal's structure and ground state.", "Learned potentials relaxed some other structures of this formula and put them higher, and DFT didn't calculate them, so one may still be lower."]}, "run_times": {"this_property": ["r²SCAN single point with band energies, 3 runs (14 atoms, 160 k-points): from 13 s (bands at 60 k-points) to 28 s (bands at 320 k-points) on 16 vCPUs (AMD EPYC), summing to 57 s.", "BoltzTraP2, band interpolation and Boltzmann transport, 2 runs (14 atoms, 8 bands): 3 s (60 irreducible k-points) and 3 s (147 irreducible k-points) on 4 vCPUs (AMD EPYC).", "Together these used 16 vCPU-minutes."]}}